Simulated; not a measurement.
{"series": "Local modes of P_Si–Ti_Hf in hafnon, HfSiO₄, by charge", "what_changes": "the charge", "about": "These values are gathered from the members' own records, and the series may have further members that aren't given here. A pair of members is compared in the methods that have both. The methods disagree on it if two put it in opposite orders, each by more than any stated margin, and it's otherwise too close to tell if one is within that margin. Signs are counted likewise. A percentage is null where the mean size is within the margin. Agreement between methods doesn't show that they're right.", "quantities": [{"quantity": "the harmonic wavenumber of the highest local vibrational mode of the defect's light atoms and their neighbours, in cm⁻¹", "methods_and_checks": ["Plane-wave PAW DFT in VASP, by finite displacements, in cells of 64 to 224 sites. Each method relaxes the defect itself, on one fixed lattice. A mode counts as local only outside the host's phonon bands, so a defect with none may still vibrate faster than one whose mode lies in a gap between them. Another method's value is for the mode that is highest in r²SCAN, though it may not be that method's own highest. It's r²SCAN's value times their ratio, which may be from a smaller cell or fewer k-points. A small v is a vacancy. For modes of heavier atoms, r²SCAN passed a check against 45 measured lines in semiconductors, with none in an oxide. It found no mode for one. Its harmonic values of the rest were 2.0% off on average and 9% at worst, and its changes between defects in one host were 8% off, with the right sign in 269 of the 270 that were over 3%. HSE06 was about 2% off, and PBEsol and RPBE 3 to 4% too low."], "members": [{"member": "-3", "note": "In r²SCAN no such mode was found."}, {"member": "-2", "note": "In r²SCAN no such mode was found."}, {"member": "-1", "note": "In r²SCAN it lies 4% above the host's phonon bands, but so near them that the longest longitudinal optical waves, which the cell lacks, may reach it. The light atom with the largest share is P (30%), which is nearest to O at 1.51 Å and O at 1.52 Å.", "r²SCAN": 1160.0, "HSE06": 1172.0, "PBEsol": 1126.0, "RPBE": 1141.0}, {"member": "0", "note": "In r²SCAN it lies 2% above the host's phonon bands, but so near them that the longest longitudinal optical waves, which the cell lacks, may reach it. The light atom with the largest share is P (26%), which is nearest to O at 1.52 Å and O at 1.52 Å.", "r²SCAN": 1137.0, "HSE06": 1147.0, "PBEsol": 1116.0, "RPBE": 1126.0}, {"member": "+1", "note": "In r²SCAN it lies 1% above the host's phonon bands, but so near them that the longest longitudinal optical waves, which the cell lacks, may reach it. The light atom with the largest share is P (28%), which is nearest to O at 1.53 Å and O at 1.53 Å.", "r²SCAN": 1133.0, "HSE06": 1143.0, "PBEsol": 1111.0, "RPBE": 1122.0}], "agreement": {"margin": 10.0, "all methods": {"on_each_member's_sign": {"agree": 3, "disagree": 0}, "on_each_pair's_order": {"agree": 1, "disagree": 0, "too_close_to_tell": 2}}, "HSE06 against r²SCAN": {"on_each_member's_sign": {"agree": 3, "disagree": 0}, "on_each_pair's_order": {"agree": 2, "disagree": 0, "too_close_to_tell": 1}, "mean_difference": 10.7, "mean_absolute_difference_as_percent_of_the_mean_size": 0.9, "mean_absolute_difference_in_changes_between_members_as_percent_of_their_mean_size": 7.4}, "PBEsol against r²SCAN": {"on_each_member's_sign": {"agree": 3, "disagree": 0}, "on_each_pair's_order": {"agree": 1, "disagree": 0, "too_close_to_tell": 2}, "mean_difference": -25.7, "mean_absolute_difference_as_percent_of_the_mean_size": 2.2, "mean_absolute_difference_in_changes_between_members_as_percent_of_their_mean_size": 48.1}, "RPBE against r²SCAN": {"on_each_member's_sign": {"agree": 3, "disagree": 0}, "on_each_pair's_order": {"agree": 2, "disagree": 0, "too_close_to_tell": 1}, "mean_difference": -13.7, "mean_absolute_difference_as_percent_of_the_mean_size": 1.2, "mean_absolute_difference_in_changes_between_members_as_percent_of_their_mean_size": 29.6}}}]}